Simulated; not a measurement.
{"series": "Selective deposition: WF₆ [tungsten hexafluoride] on a layer of aniline on each surface", "what_changes": "the surface", "about": "These values are gathered from the members' own records, and the series may have further members that aren't given here. A pair of members is compared in the methods that have both. The methods disagree on it if two put it in opposite orders, each by more than any stated margin, and it's otherwise too close to tell if one is within that margin. Signs are counted likewise. A percentage is null where the mean size is within the margin. Agreement between methods doesn't show that they're right.", "quantities": [{"quantity": "the whole precursor's adsorption energy on the full layer, in eV", "methods_and_checks": ["Plane-wave PAW DFT on slabs in the DFT code. Learned potentials proposed the structures, r²SCAN+rVV10 converged them, and any other method is a single point on those. Energies have no zero-point terms. Each member has the fastest of its searched reactions, by transition-state theory at 250 °C and 10 Pa, so the sort can change along the series. A product can fall back until its by-product leaves, or until a further step uses it up, which is assumed to take a second. An H atom that splits off an arriving molecule on a metal is assumed not to return. The layer is one packing in a small periodic cell, on an ideal slab, and a missing molecule repeats in every cell. A real layer has a range of gaps, and boundaries and dirt, and can spread aside to make room. A co-reactant can also change it, as by hydrolysing a silane's remaining ligands. So these numbers don't say whether a real film grows. No barrier in a layer has been checked against a measurement. Forty cases on layers were searched again, from another seed and with twice the effort. In r²SCAN+rVV10, 76 bound states moved by 0.06 eV on average (5% of the binding), and three were lower by 0.2 to 0.9 eV. 126 reactions' tops moved by 0.15 eV (13% of their mean distance from the gas's level): 12 were lower by 0.2 to 1.3 eV, and 14 higher by 0.2 to 1.0. So the fastest rate at 250 °C moved over a hundredfold on 17 of 75 faces. Both searches share their potentials and their rules for sites, and can miss the same path. These are calculated steps on ideal slabs, and no forecast of whether or where a film grows, even where the methods agree. A rule that we built on such steps called 22 of 50 published cases of selective deposition rightly (44%), where always saying “no selectivity” gets 25."], "members": [{"member": "amorphous Al₂O₃ with 7.2 OH per nm²", "r²SCAN+rVV10": -0.31, "rev-vdW-DF2": -0.26, "optB88-vdW": -0.42, "HSE06-D3(BJ)": -0.29}, {"member": "bare TiN(100)", "r²SCAN+rVV10": -0.57, "rev-vdW-DF2": -0.48, "optB88-vdW": -0.65}, {"member": "bare W(110)", "note": "It's held by a transfer of charge, with no bond, and so this depends on its coverage.", "r²SCAN+rVV10": -1.2, "rev-vdW-DF2": -0.99, "optB88-vdW": -1.21}], "agreement": {"margin": 0.1, "all methods": {"on_each_member's_sign": {"agree": 3, "disagree": 0}, "on_each_pair's_order": {"agree": 3, "disagree": 0}}, "rev-vdW-DF2 against r²SCAN+rVV10": {"on_each_member's_sign": {"agree": 3, "disagree": 0}, "on_each_pair's_order": {"agree": 3, "disagree": 0}, "mean_difference": 0.117, "mean_absolute_difference_as_percent_of_the_mean_size": 16.8, "mean_absolute_difference_in_changes_between_members_as_percent_of_their_mean_size": 18.0}, "optB88-vdW against r²SCAN+rVV10": {"on_each_member's_sign": {"agree": 3, "disagree": 0}, "on_each_pair's_order": {"agree": 3, "disagree": 0}, "mean_difference": -0.0667, "mean_absolute_difference_as_percent_of_the_mean_size": 9.6, "mean_absolute_difference_in_changes_between_members_as_percent_of_their_mean_size": 11.2}}}, {"quantity": "the energy of the fastest reaction's top on the full layer, from the reactants, in eV"}, {"quantity": "the whole precursor's adsorption energy on the layer with one molecule missing, in eV", "methods_and_checks": ["Plane-wave PAW DFT on slabs in the DFT code. Learned potentials proposed the structures, r²SCAN+rVV10 converged them, and any other method is a single point on those. Energies have no zero-point terms. Each member has the fastest of its searched reactions, by transition-state theory at 250 °C and 10 Pa, so the sort can change along the series. A product can fall back until its by-product leaves, or until a further step uses it up, which is assumed to take a second. An H atom that splits off an arriving molecule on a metal is assumed not to return. The layer is one packing in a small periodic cell, on an ideal slab, and a missing molecule repeats in every cell. A real layer has a range of gaps, and boundaries and dirt, and can spread aside to make room. A co-reactant can also change it, as by hydrolysing a silane's remaining ligands. So these numbers don't say whether a real film grows. No barrier in a layer has been checked against a measurement. Forty cases on layers were searched again, from another seed and with twice the effort. In r²SCAN+rVV10, 76 bound states moved by 0.06 eV on average (5% of the binding), and three were lower by 0.2 to 0.9 eV. 126 reactions' tops moved by 0.15 eV (13% of their mean distance from the gas's level): 12 were lower by 0.2 to 1.3 eV, and 14 higher by 0.2 to 1.0. So the fastest rate at 250 °C moved over a hundredfold on 17 of 75 faces. Both searches share their potentials and their rules for sites, and can miss the same path. These are calculated steps on ideal slabs, and no forecast of whether or where a film grows, even where the methods agree. A rule that we built on such steps called 22 of 50 published cases of selective deposition rightly (44%), where always saying “no selectivity” gets 25."], "members": [{"member": "amorphous Al₂O₃ with 7.2 OH per nm²", "r²SCAN+rVV10": -0.91, "rev-vdW-DF2": -0.52, "optB88-vdW": -0.82, "HSE06-D3(BJ)": -0.74}, {"member": "bare TiN(100)", "note": "It binds more strongly beyond a barrier to its entry. It's held by a transfer of charge, with no bond, and so this depends on its coverage.", "r²SCAN+rVV10": -0.74, "rev-vdW-DF2": -0.61, "optB88-vdW": -0.81}, {"member": "bare W(110)", "r²SCAN+rVV10": -3.43, "rev-vdW-DF2": -2.88, "optB88-vdW": -3.04}], "agreement": {"margin": 0.1, "all methods": {"on_each_member's_sign": {"agree": 3, "disagree": 0}, "on_each_pair's_order": {"agree": 2, "disagree": 0, "too_close_to_tell": 1}}, "rev-vdW-DF2 against r²SCAN+rVV10": {"on_each_member's_sign": {"agree": 3, "disagree": 0}, "on_each_pair's_order": {"agree": 2, "disagree": 0, "too_close_to_tell": 1}, "mean_difference": 0.357, "mean_absolute_difference_as_percent_of_the_mean_size": 21.1, "mean_absolute_difference_in_changes_between_members_as_percent_of_their_mean_size": 15.6}, "optB88-vdW against r²SCAN+rVV10": {"on_each_member's_sign": {"agree": 3, "disagree": 0}, "on_each_pair's_order": {"agree": 2, "disagree": 0, "too_close_to_tell": 1}, "mean_difference": 0.137, "mean_absolute_difference_as_percent_of_the_mean_size": 10.8, "mean_absolute_difference_in_changes_between_members_as_percent_of_their_mean_size": 17.1}}}, {"quantity": "the energy of the fastest reaction's top on the layer with one molecule missing, from the reactants, in eV"}]}